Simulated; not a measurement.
{"material": "P6/mmm YSi₂(10-10) on R-3m NaHoS₂(10-14)", "family": "metals on semiconductors and insulators", "design": {"substrate": "NaHoS2", "film": "YSi2 P6/mmm", "fit": 1}, "method": "One abrupt interface between two stoichiometric slabs in vacuum, at 0 K, with the film strained to the substrate. Indices are on the axes of each space group's standard setting. Each crystal was relaxed beforehand in r²SCAN+rVV10 in VASP. The learned potential PET-MAD ranked its faces and endings, and with D3 chose the arrangement, and but for magnetic metals and some other magnets set the film's thinning and inner displacements and each slab's far face, which DFT holds as they are. r²SCAN+rVV10 in our DFT code (PAW, 480 eV, dipole correction) relaxed up to 6 Å on each side of the interface, and the same atoms of each slab alone, for up to three pairs of endings. The values are those of the pair with the highest work of separation less the cost of its two cuts, which is the potential's less what the bare slabs gain in DFT. Band edges are those of the unstrained bulk crystals in HSE06, plus any spin–orbit shift from r²SCAN in VASP, lined up by the atoms' potentials in each slab's middle, and followed to the interface along any field there.", "check_against_measurements": {"summary": "The barriers were compared with published measurements on 249 pairs, whatever face was measured and with a pair's two barriers related by its measured gap, and were 0.45 eV off for electrons and 0.53 for holes (root mean square), with the largest misses on wide gaps. Their differences between two substrates under one metal beat predicting none, though for electrons only narrowly without the gaps of over 5 eV, but those between two metals on one substrate didn't: they were 0.44 eV off against 0.38, though 70% of those measured at 0.2 eV or more had the right sign. The works were compared with those of 62 pairs, mostly from liquid drops on ceramics or glass and then raised by 28% (the median by which the solid metals' calculated surface energies exceed their liquids' measured surface tensions), and were 0.76 J/m² too high on average, most of all on nitrides, SiC and diamond, and their differences were worse than predicting none (1.04 against 0.54 J/m²). The dipole is unchecked. Where two metals' barriers were calculated to differ by 0.65 eV or more, the measured difference was typically a third of that, so a ranking of metals is the calculation's, and may not hold in real contacts. The 25 electron barriers that were calculated at 0.6 eV or less, with 1.5 eV or more for holes, were 0.5 eV too low on average. About a fifth of the library was added after this comparison: most of its magnets, ordered alloys and semimetals, every crystal of over 24 atoms, and those with Pr, Nd or a noble gas. Eleven electron barriers with those metals, seven of them Cr's, were then 0.77 eV off, or 0.43 without Cr on BN, which was 2.2 eV too low. Three more were stopped unfinished.", "properties": {"electron barrier": {"bar": "missed, with an error in a change of substrate of 0.63 eV, against a bar of 0.40 and 1.31 for predicting no change", "least_change_taken_as_resolved": "0.65 eV"}, "hole barrier": {"bar": "missed, with an error in a change of substrate of 0.80 eV, against a bar of 0.40 and 1.71 for predicting no change", "least_change_taken_as_resolved": "0.8 eV"}}, "failed": {"a barrier's change between two metals on one substrate": "an error of 0.44 eV, against a bar of 0.40 and 0.38 for predicting no change", "work of separation": "an error in a change of 1.04 J/m², against a bar of 0.45 and 0.54 for predicting no change"}}, "known_limit": "Against measurements of liquid metals on crystals with a gap, this method's works of separation did worse than predicting no change. They are those of ideal, clean faces, and can be many times the measured ones, above all on diamond, SiC and nitrides. Where our DFT code holds a lanthanide's 4f shell in the core, it uses pslibrary's PAW files with an added f projector. That projector was set by agreement with VASP, so a repeat in VASP isn't wholly independent.", "warnings": ["The 4f electrons of Ho are held in the core, as for a trivalent atom, by pslibrary's PAW files with an added f projector that was set by agreement with VASP.", "Nothing tests how far the two crystals would react in time, or whether this interface could be grown. Other faces, endings or oxygen contents can give very different values."], "substrate": {"formula": "NaHoS2", "space_group": "R-3m", "lattice_lengths_A": [3.932, 3.932, 19.651], "face": "(10-14)", "cells_in_the_ending": 1, "outer_planes_before_relaxing": "NaHoS₂, NaHoS₂ at 2.9 Å", "on_the_relaxed_bare_face": "each element's outermost atom lies at a depth of 0.0 Å for S, 0.1 Å for Na and 0.3 Å for Ho", "hse06_gap_eV": 3.11, "r2scan_rvv10_gap_without_spin_orbit_coupling_eV": 2.61, "spin_orbit_coupling_included": true, "bare_ionisation_energy_eV": 5.76, "bare_electron_affinity_eV": 2.65}, "film": {"formula": "YSi2", "space_group": "P6/mmm", "lattice_lengths_A": [4.067, 4.067, 3.975], "face": "(10-10)", "cells_in_the_ending": 1, "outer_planes_before_relaxing": "Si, Y at 1.2 Å, Si at 2.3 Å", "on_the_relaxed_bare_face": "each element's outermost atom lies at a depth of 0.0 Å for Si and 1.1 Å for Y", "note": "The lattice lengths are the unstrained crystal's, and the bare levels the strained film's.", "bare_work_function_eV": 4.49}, "fit": "2 cells of YSi₂(10-10) on 1 of NaHoS₂(10-14), with [0001] along [1-210], in 31.3 Å² and 52 atoms; the film is strained by −1.1% and −2.0% in the plane and +2.2% along its normal", "values": {"electron_barrier_eV": 0.9, "hole_barrier_eV": 2.21, "work_of_separation_J_per_m2": 0.67, "shortest_distance_across_A": 2.76, "interface_dipole_eV": 0.94}, "standard_errors": {}, "definitions": {"electron_barrier_eV": "The substrate's conduction edge less the Fermi level.", "hole_barrier_eV": "The Fermi level less the substrate's valence edge.", "work_of_separation_J_per_m2": "The energy to part the interface into two relaxed slabs, with the film still strained.", "shortest_distance_across_A": "The shortest distance between an atom of the substrate and one of the film.", "interface_dipole_eV": "How far joining raises the film's levels against the substrate's, from where a common vacuum level puts them."}, "search": ["the learned potential PET-MAD, with D3's dispersion, relaxed 32 placings, and has a work of separation of 0.75 J/m² for this one", "NaHoS₂ ends, before relaxing and in one cell of its face, in NaHoS₂, NaHoS₂ at 2.9 Å", "YSi₂ ends, before relaxing and in one cell of its face, in Si, Y at 1.2 Å, Si at 2.3 Å", "the potential has no spin, and was given Y in place of Ho"], "other_endings": [], "bonding": "shortest distance across 2.76 Å (Y–S, the film's atom first); contacts within 1.17 times their covalent radii and 0.7 Å of both atoms' shortest: Y–S 3.2 per nm² at 2.76 Å, Si–Ho 3.2 per nm² at 2.91 Å, Si–Na 3.2 per nm² at 2.96 Å", "structure": {"cell_A": [[3.932, 0.0, 0.0], [0.0, 7.97, 0.0], [0.0, 0.0, 46.08]], "symbols": "S Na Ho S S Na Ho S S Na Ho S S Na Ho S S Na Ho S S Na Ho S S Na Ho S Si Y Si Si Y Si Si Y Si Si Y Si Si Y Si Si Y Si Si Y Si Si Y Si", "substrate_atoms": 28, "positions_from_the_learned_potential_A": [[1.97, 6.38, 6.67], [0.0, 4.3, 6.79], [0.0, 0.18, 6.96], [1.97, 2.11, 6.87], [0.0, 0.34, 9.6], [1.96, 6.21, 9.59], [1.97, 2.27, 9.6], [3.93, 4.14, 9.69], [1.97, 2.31, 12.37], [0.0, 0.21, 12.44], [0.0, 4.19, 12.44], [1.97, 6.08, 12.52], [3.93, 4.25, 15.17], [1.97, 2.15, 15.24], [1.97, 6.13, 15.24], [0.0, 0.05, 15.32], [1.97, 6.19, 17.97], [0.0, 4.09, 18.04], [0.0, 0.1, 18.04], [1.97, 1.99, 18.12], [0.0, 0.15, 20.79], [1.97, 6.04, 20.86], [1.97, 2.06, 20.86], [0.0, 3.97, 20.96], [1.97, 2.08, 23.59], [0.0, 7.95, 23.58], [0.0, 3.94, 23.68], [1.97, 5.86, 23.9], [0.01, 1.95, 39.41], [1.97, 3.94, 38.31], [0.01, 5.94, 37.13], [0.01, 3.94, 35.89], [1.97, 5.94, 34.68], [0.0, 3.94, 33.56], [0.0, 1.95, 32.33], [1.97, 3.95, 31.24], [0.0, 5.95, 30.03], [3.93, 3.99, 28.81], [1.97, 5.97, 26.62], [0.01, 3.84, 26.57], [0.01, 5.93, 39.41], [1.97, 7.93, 38.31], [0.01, 1.95, 37.13], [0.01, 7.93, 35.89], [1.97, 1.95, 34.68], [0.0, 7.93, 33.56], [0.0, 5.94, 32.33], [1.97, 7.93, 31.23], [0.01, 1.94, 29.99], [3.93, 7.88, 28.76], [1.97, 1.96, 27.63], [0.0, 0.13, 26.51]], "relaxed_positions_A": [[1.97, 6.38, 6.67], [0.0, 4.3, 6.79], [0.0, 0.18, 6.96], [1.97, 2.11, 6.87], [0.0, 0.34, 9.6], [1.96, 6.21, 9.59], [1.97, 2.27, 9.6], [3.93, 4.14, 9.69], [1.97, 2.31, 12.37], [0.0, 0.21, 12.44], [0.0, 4.19, 12.44], [1.97, 6.08, 12.52], [3.93, 4.25, 15.17], [1.97, 2.15, 15.24], [1.97, 6.13, 15.24], [0.0, 0.05, 15.32], [1.97, 6.19, 17.97], [0.0, 4.09, 18.04], [0.0, 0.1, 18.04], [1.97, 1.99, 18.12], [0.0, 0.16, 20.76], [1.97, 6.04, 20.87], [1.97, 2.05, 20.85], [0.0, 3.95, 20.94], [1.97, 2.08, 23.54], [0.0, 7.93, 23.56], [0.0, 3.95, 23.64], [1.97, 5.83, 23.86], [0.0, 1.91, 39.45], [1.97, 3.9, 38.35], [0.01, 5.89, 37.16], [0.0, 3.9, 35.92], [1.97, 5.89, 34.71], [0.0, 3.9, 33.6], [0.0, 1.91, 32.37], [1.97, 3.89, 31.27], [0.0, 5.93, 30.08], [3.93, 3.98, 28.79], [1.97, 5.96, 26.62], [0.0, 3.84, 26.55], [0.0, 5.89, 39.45], [1.97, 7.89, 38.35], [0.01, 1.91, 37.16], [0.0, 7.89, 35.92], [1.97, 1.91, 34.71], [0.0, 7.89, 33.6], [0.0, 5.9, 32.37], [1.97, 7.93, 31.26], [0.0, 1.95, 30.01], [3.93, 7.88, 28.77], [1.97, 1.97, 27.61], [0.0, 0.11, 26.52]], "largest_force_eV_per_A": 0.031}, "run_times": ["structure search with the learned potential PET-MAD and D3 (52 atoms): 102 s on 16 vCPUs (AMD EPYC).", "r²SCAN+rVV10 potentials and edges of a bulk crystal in our DFT code (4 atoms): 4 s on 16 vCPUs (AMD EPYC).", "HSE06 band edges of a bulk crystal in our DFT code (4 atoms): 23 s on 16 vCPUs (Intel Xeon).", "r²SCAN+rVV10 relaxation of a slab in our DFT code, 3 runs (24 to 52 atoms): 19 to 91 s each on 16 vCPUs (AMD EPYC).", "r²SCAN+rVV10 single point of a slab in our DFT code, 3 runs (24 to 52 atoms): 20 to 75 s each on 16 vCPUs (AMD EPYC, Intel Xeon)."]}